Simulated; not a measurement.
{"material": "Fm-3m PbTe(111) on R-3m Bi₂Te₃(0001)", "family": "junctions of semiconductors and insulators", "design": {"substrate": "Bi2Te3", "film": "PbTe", "fit": 1}, "method": "One abrupt interface between two stoichiometric slabs in vacuum, at 0 K, with the film strained to the substrate. Indices are on the axes of each space group's standard setting. Each crystal was relaxed beforehand in r²SCAN+rVV10 in VASP. The learned potential PET-MAD ranked its faces and endings, and with D3 chose the arrangement, and but for magnetic metals and some other magnets set the film's thinning and inner displacements and each slab's far face, which DFT holds as they are. r²SCAN+rVV10 in our DFT code (PAW, 480 eV, dipole correction) relaxed up to 6 Å on each side of the interface, and the same atoms of each slab alone, for up to three pairs of endings. The values are those of the pair with the highest work of separation less the cost of its two cuts, which is the potential's less what the bare slabs gain in DFT. Band edges are those of the unstrained bulk crystals in HSE06, plus any spin–orbit shift, lined up by the atoms' potentials in each slab's middle, and followed to the interface along any field there. The spin–orbit shifts of Bi₂Te₃ and PbTe are HSE06's own, on that build. They're how far the whole zone's edges move, against the mean potential, when the coupling is turned on.", "check_against_measurements": {"summary": "The valence offsets were compared with published measurements on 103 pairs, whatever face was measured, and the conduction offsets on 40, many of them derived from measured gaps. They were 0.91 and 0.93 eV off (root mean square). Half of the valence offsets were within 0.38 eV, but 19 missed by over 1 eV, and the worst by 3.9 eV. Sorted afterwards, those with a face that is said to be made neutral by a partly filled plane, or with a warning of a field, did no better than predicting no change, and those with a gap of over 6 eV were about 1.2 eV off. The work and the dipole are unchecked. About a fifth of the library was added after this comparison: most of its magnets, ordered alloys and semimetals, every crystal of over 24 atoms, and those with Pr, Nd or a noble gas.", "properties": {"valence offset": {"bar": "missed, with a mean error in a change of 0.92 eV, against a bar of 0.35 and 1.76 for predicting no change", "least_change_taken_as_resolved": "0.95 eV"}, "conduction offset": {"bar": "missed, with a mean error in a change of 0.70 eV, against a bar of 0.35 and 1.42 for predicting no change", "least_change_taken_as_resolved": "0.95 eV"}}}, "known_limit": "Our DFT code often warns that a k-mesh, which is shifted off Γ, lacks the crystal's symmetry. For 107 bulk crystals with that warning, the HSE06 gaps were within 0.1 eV of VASP's. Its effect on the slabs is untested.", "warnings": ["Nothing tests how far the two crystals would react in time, or whether this interface could be grown. Other faces, endings or oxygen contents can give very different values."], "caution": "Some of these results are doubtful; see the notes after them.", "substrate": {"formula": "Bi2Te3", "space_group": "R-3m", "lattice_lengths_A": [4.393, 4.393, 31.582], "face": "(0001)", "cells_in_the_ending": 1, "outer_planes_before_relaxing": "Te, Bi at 1.7 Å", "on_the_relaxed_bare_face": "each element's outermost atom lies at a depth of 0.0 Å for Te and 1.7 Å for Bi", "hse06_gap_eV": 0.08, "r2scan_rvv10_gap_without_spin_orbit_coupling_eV": 0.72, "spin_orbit_coupling_included": true, "bare_ionisation_energy_eV": 5.29, "bare_electron_affinity_eV": 5.21}, "film": {"formula": "PbTe", "space_group": "Fm-3m", "lattice_lengths_A": [6.508, 6.508, 6.508], "face": "(111)", "cells_in_the_ending": 2, "outer_planes_before_relaxing": "Pb, Te₂ at 1.9 Å", "on_the_relaxed_bare_face": "each element's outermost atom lies at a depth of 0.0 Å for Pb and 1.4 Å for Te", "note": "The lattice lengths are the unstrained crystal's, and the bare levels the strained film's.", "hse06_gap_eV": 0.2, "r2scan_rvv10_gap_without_spin_orbit_coupling_eV": 1.03, "spin_orbit_coupling_included": true, "bare_ionisation_energy_eV": 4.15, "bare_electron_affinity_eV": 3.95}, "fit": "2 cells of PbTe(111) on 2 of Bi₂Te₃(0001), with [10-1] along [1-210], in 33.4 Å² and 54 atoms; the film is strained by −4.5% and −4.5% in the plane and +5.7% along its normal", "values": {"valence_offset_eV": null, "conduction_offset_eV": null, "work_of_separation_J_per_m2": 0.38, "shortest_distance_across_A": 3.46, "interface_dipole_eV": null, "alignment": null}, "standard_errors": {"valence_offset_eV": null, "conduction_offset_eV": null, "interface_dipole_eV": null}, "definitions": {"valence_offset_eV": "The film's valence edge less the substrate's.", "conduction_offset_eV": "The film's conduction edge less the substrate's.", "work_of_separation_J_per_m2": "The energy to part the interface into two relaxed slabs, with the film still strained.", "shortest_distance_across_A": "The shortest distance between an atom of the substrate and one of the film.", "interface_dipole_eV": "How far joining raises the film's levels against the substrate's, from where a common vacuum level puts them.", "standard_errors": "Rough allowances for tied endings, a field in a slab, charge in r²SCAN's bands or a semimetal's gap on the k-mesh. They aren't statistical, and leave out the method's own error."}, "search": ["the learned potential PET-MAD, with D3's dispersion, relaxed 32 placings, and has a work of separation of 0.47 J/m² for this one", "Bi₂Te₃ ends, before relaxing and in one cell of its face, in Te, Bi at 1.7 Å", "PbTe(111) is made neutral by a partly filled outer plane, and ends, before relaxing and in 2 cells of its face, in Pb, Te₂ at 1.9 Å"], "other_endings": [], "bonding": "shortest distance across 3.46 Å (Pb–Te, the film's atom first); contacts within 1.17 times their covalent radii and 0.7 Å of both atoms' shortest: none", "structure": {"cell_A": [[4.393, 0.0, 0.0], [0.0, 7.609, 0.0], [0.0, 0.0, 67.2]], "symbols": "Te Bi Te Bi Te Te Bi Te Bi Te Te Bi Te Bi Te Te Bi Te Bi Te Te Bi Te Bi Te Te Bi Te Bi Te Pb Te Te Pb Pb Te Te Pb Pb Te Te Pb Pb Te Te Pb Pb Te Te Pb Pb Te Te Pb", "substrate_atoms": 30, "positions_from_the_learned_potential_A": [[0.01, 0.0, 6.67], [2.2, 1.27, 8.38], [0.0, 2.54, 10.44], [0.0, 0.0, 12.48], [2.2, 1.27, 14.2], [0.0, 2.54, 17.21], [2.2, 3.8, 18.93], [2.2, 1.27, 20.97], [0.0, 2.54, 23.01], [2.2, 3.8, 24.73], [2.2, 1.27, 27.74], [4.39, 2.54, 29.46], [4.39, 7.6, 31.54], [2.19, 1.26, 33.46], [4.38, 2.49, 35.25], [2.2, 3.81, 6.67], [0.01, 5.08, 8.38], [2.2, 6.34, 10.44], [2.2, 3.8, 12.48], [4.39, 5.07, 14.2], [2.2, 6.34, 17.21], [4.39, 7.61, 18.93], [4.39, 5.07, 20.97], [2.2, 6.34, 23.01], [4.39, 7.61, 24.73], [0.0, 5.07, 27.74], [2.2, 6.34, 29.46], [2.19, 3.81, 31.54], [4.38, 5.09, 33.6], [2.19, 6.38, 35.3], [4.39, 0.1, 60.53], [2.19, 6.29, 59.0], [4.39, 2.59, 58.95], [2.19, 1.32, 57.13], [4.39, 5.1, 56.76], [4.39, 0.01, 54.95], [2.19, 3.81, 54.95], [4.39, 2.54, 52.97], [2.19, 6.35, 52.97], [2.19, 1.27, 50.98], [4.39, 5.08, 50.98], [2.19, 3.81, 49.0], [4.39, 0.01, 49.0], [4.39, 2.54, 47.01], [2.19, 6.35, 47.01], [4.39, 5.08, 45.02], [2.19, 1.27, 45.02], [2.19, 3.8, 43.13], [4.39, 0.02, 43.09], [2.19, 6.33, 41.22], [4.39, 2.51, 40.86], [4.39, 5.19, 39.12], [2.19, 1.16, 39.13], [2.19, 3.74, 37.53]], "relaxed_positions_A": [[0.01, 0.0, 6.67], [2.2, 1.27, 8.38], [0.0, 2.54, 10.44], [0.0, 0.0, 12.48], [2.2, 1.27, 14.2], [0.0, 2.54, 17.21], [2.2, 3.8, 18.93], [2.2, 1.27, 20.97], [0.0, 2.54, 23.01], [2.2, 3.8, 24.73], [2.2, 1.27, 27.74], [4.39, 2.54, 29.46], [4.39, 7.6, 31.5], [2.19, 1.25, 33.5], [4.39, 2.49, 35.25], [2.2, 3.81, 6.67], [0.01, 5.08, 8.38], [2.2, 6.34, 10.44], [2.2, 3.8, 12.48], [4.39, 5.07, 14.2], [2.2, 6.34, 17.21], [4.39, 7.61, 18.93], [4.39, 5.07, 20.97], [2.2, 6.34, 23.01], [4.39, 7.61, 24.73], [0.0, 5.07, 27.74], [2.2, 6.34, 29.46], [2.19, 3.81, 31.51], [4.39, 5.08, 33.59], [2.19, 6.37, 35.3], [4.39, 0.09, 60.49], [2.19, 6.28, 58.96], [4.39, 2.58, 58.91], [2.19, 1.32, 57.09], [4.39, 5.09, 56.72], [4.39, -0.0, 54.91], [2.19, 3.8, 54.91], [4.39, 2.53, 52.93], [2.19, 6.34, 52.93], [2.19, 1.26, 50.94], [4.39, 5.07, 50.94], [2.19, 3.8, 48.96], [4.39, -0.0, 48.96], [4.39, 2.53, 46.97], [2.19, 6.34, 46.97], [4.39, 5.07, 44.99], [2.19, 1.26, 44.99], [2.19, 3.77, 43.05], [4.39, 0.05, 43.01], [2.19, 6.31, 41.25], [4.39, 2.49, 40.84], [4.39, 5.25, 39.06], [2.19, 1.12, 39.06], [2.19, 3.73, 37.63]], "largest_force_eV_per_A": 0.026}, "notes_on_the_results": {"warnings": ["Spin–orbit coupling may close or invert Bi₂Te₃'s gap, so its edges may be out by a few tenths of an eV.", "PbTe's bare levels, and so the dipole, are those of its partly filled plane, and may be far from a real surface's. So may the line-up, where the crystals hardly bond.", "Spin–orbit coupling may close or invert PbTe's gap, so its edges may be out by a few tenths of an eV.", "The comparison with measurements had no search of the whole zone, and took every spin–orbit shift from r²SCAN, so it doesn't test how the edges of Bi₂Te₃ and PbTe are found here."], "why_null": "Values of valence_offset_eV, conduction_offset_eV, interface_dipole_eV and alignment that aren't known to be sound are left out."}, "run_times": ["structure search with the learned potential PET-MAD and D3 (54 atoms): 62 s on 16 vCPUs (AMD EPYC).", "r²SCAN+rVV10 potentials and edges of a bulk crystal in our DFT code, 2 runs (2 to 5 atoms): 7 to 8 s each on 16 vCPUs (AMD EPYC, Intel Xeon).", "HSE06 band edges of a bulk crystal in our DFT code, 2 runs (2 to 5 atoms): 7 to 10 s each on 16 vCPUs (AMD EPYC).", "r²SCAN+rVV10 relaxation of a slab in our DFT code, 3 runs (24 to 54 atoms): 23 to 137 s each on 16 vCPUs (AMD EPYC, Intel Xeon).", "r²SCAN+rVV10 single point of a slab in our DFT code, 3 runs (24 to 54 atoms): 30 to 283 s each on 16 vCPUs (AMD EPYC, Intel Xeon).", "HSE06 band edges of Bi₂Te₃, at listed points and over the zone, in our DFT code (5 atoms): 14 s on 16 vCPUs (AMD EPYC).", "HSE06 band edges of Bi₂Te₃ over the zone, without and with spin–orbit coupling, each started from r²SCAN, in our DFT code (5 atoms): 174 s on 16 vCPUs (Intel Xeon).", "HSE06 band edges of PbTe, at listed points and over the zone, in our DFT code (2 atoms): 8 s on 16 vCPUs (AMD EPYC).", "HSE06 band edges of PbTe over the zone, without and with spin–orbit coupling, each started from r²SCAN, in our DFT code (2 atoms): 23 s on 16 vCPUs (Intel Xeon)."]}